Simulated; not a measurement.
{"series": "Local modes of N_O–P_Si(0) across hosts", "what_changes": "the host", "about": "These values are gathered from the members' own records, and the series may have further members that aren't given here. A pair of members is compared in the methods that have both. The methods disagree on it if two put it in opposite orders, each by more than any stated margin, and it's otherwise too close to tell if one is within that margin. Signs are counted likewise. A percentage is null where the mean size is within the margin. Agreement between methods doesn't show that they're right.", "quantities": [{"quantity": "the harmonic wavenumber of the highest local vibrational mode of the defect's light atoms and their neighbours, in cm⁻¹", "methods_and_checks": ["Plane-wave PAW DFT in VASP, by finite displacements, in cells of 64 to 224 sites. Each method relaxes the defect itself, on one fixed lattice. A mode counts as local only outside the host's phonon bands, so a defect with none may still vibrate faster than one whose mode lies in a gap between them. Another method's value is for the mode that is highest in r²SCAN, though it may not be that method's own highest. It's r²SCAN's value times their ratio, which may be from a smaller cell or fewer k-points. A small v is a vacancy. For modes of heavier atoms, r²SCAN passed a check against 45 measured lines in semiconductors, with none in an oxide. It found no mode for one. Its harmonic values of the rest were 2.0% off on average and 9% at worst, and its changes between defects in one host were 8% off, with the right sign in 269 of the 270 that were over 3%. HSE06 was about 2% off, and PBEsol and RPBE 3 to 4% too low."], "members": [{"member": "hafnon, HfSiO₄", "note": "In r²SCAN it lies 8% above the host's phonon bands. The light atom with the largest share is N (67%), which is nearest to P at 1.55 Å and Hf at 2.10 Å.", "r²SCAN": 1204.0, "HSE06": 1208.0, "PBEsol": 1184.0, "RPBE": 1198.0}, {"member": "zircon, ZrSiO₄", "note": "In r²SCAN it lies 7% above the host's phonon bands. The light atom with the largest share is N (65%), which is nearest to P at 1.56 Å and Zr at 2.11 Å.", "r²SCAN": 1182.0, "HSE06": 1186.0, "PBEsol": 1159.0, "RPBE": 1167.0}, {"member": "α-quartz SiO₂", "note": "In r²SCAN it lies 15% above the host's phonon bands. The light atom with the largest share is N (76%), which is nearest to P at 1.52 Å and Si at 1.65 Å.", "r²SCAN": 1404.0, "HSE06": 1424.0, "PBEsol": 1368.0, "RPBE": 1353.0}], "agreement": {"margin": 10.0, "all methods": {"on_each_member's_sign": {"agree": 3, "disagree": 0}, "on_each_pair's_order": {"agree": 3, "disagree": 0}}, "HSE06 against r²SCAN": {"on_each_member's_sign": {"agree": 3, "disagree": 0}, "on_each_pair's_order": {"agree": 3, "disagree": 0}, "mean_difference": 9.33, "mean_absolute_difference_as_percent_of_the_mean_size": 0.7, "mean_absolute_difference_in_changes_between_members_as_percent_of_their_mean_size": 7.2}, "PBEsol against r²SCAN": {"on_each_member's_sign": {"agree": 3, "disagree": 0}, "on_each_pair's_order": {"agree": 3, "disagree": 0}, "mean_difference": -26.3, "mean_absolute_difference_as_percent_of_the_mean_size": 2.1, "mean_absolute_difference_in_changes_between_members_as_percent_of_their_mean_size": 7.2}, "RPBE against r²SCAN": {"on_each_member's_sign": {"agree": 3, "disagree": 0}, "on_each_pair's_order": {"agree": 3, "disagree": 0}, "mean_difference": -24.0, "mean_absolute_difference_as_percent_of_the_mean_size": 1.9, "mean_absolute_difference_in_changes_between_members_as_percent_of_their_mean_size": 20.3}}}]}